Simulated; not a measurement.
{"formula": "HfNb11", "space_group": "Cmmm", "property": "plasma frequency and Fermi velocity", "method": {"name": "r²SCAN", "program": "The DFT code and BoltzTraP2 26.3.1", "known_error": "In our tests on 28 metals, its plasma frequencies missed the measured ones by 13% in the median and were mostly too high, most of all in the magnets Fe and FeSn, at 1.7 and 2.6 times the measured."}, "notes": ["The sums over the Fermi surface are at 300 K, without spin–orbit coupling. The plasma frequency is Drude's, unscreened. All electrons are taken to have one mean free path λ, which isn't calculated. Correlations that make electrons heavier are left out."], "caution": "Some of these results are doubtful; see the notes after them.", "structure": {"cell": {"a": 4.709, "b": 14.047, "c": 6.654}, "sites": [["Hf", "2a", 0, 0, 0], ["Nb", "2d", 0, 0, 0.5], ["Nb", "4i", 0, 0.3354, 0], ["Nb", "4j", 0, 0.3334, 0.5], ["Nb", "4l", 0, 0.5, 0.2627], ["Nb", "8n", 0, 0.172, 0.2517]], "relaxed_in": "r²SCAN", "starting_structure": "a guess, made by putting other elements into another crystal's structure, and relaxing or resizing it with learned potentials"}, "values": {"plasma_frequency_eV": 6.04, "rms_fermi_velocity_1e5_m_per_s": 4.26, "resistivity_times_mean_free_path_1e-16_ohm_m2": 6.24, "lowest_plasma_frequency_eV": 5.48, "highest_plasma_frequency_eV": 6.9, "resistivity_times_mean_free_path_along_best_axis_1e-16_ohm_m2": 4.77, "resistivity_times_mean_free_path_along_worst_axis_1e-16_ohm_m2": 7.76}, "ground_state": {"method": "r²SCAN", "program": "dft", "energy_above_hull_meV_per_atom": 22, "magnetic_order": "none"}, "notes_on_the_results": {"notes": ["The plasma frequency is 6.90 eV along c, 5.65 along a and 5.48 along b, with a root mean square of 6.04. On their own k-mesh, these sums have 1.41 states per eV and atom at the Fermi level.", "The resistivity times λ is 4.77 × 10⁻¹⁶ Ω m² along c, 7.03 along a and 7.76 along b, with a harmonic mean of 6.24.", "A check of the slopes at some points suggests that the interpolation makes the plasma frequency about 4% too low."]}, "run_times": {"this_property": ["r²SCAN single point with band energies, 34 runs (12 atoms, 192 k-points): from 11 s (bands at 70 k-points) to 51 s (bands at 1,129 k-points) on 16 vCPUs (AMD EPYC), summing to 18 min.", "BoltzTraP2, band interpolation and Boltzmann transport, 5 runs (12 atoms, 14 bands): from 5 s (70 irreducible k-points) to 43 s (2,800 irreducible k-points) on 4 vCPUs (AMD EPYC), summing to 73 s.", "BoltzTraP2, band interpolation and Boltzmann transport, 2 runs (12 atoms, 14 bands): 3.2 min (7,476 irreducible k-points) and 18 min (15,802 irreducible k-points) on 32 vCPUs.", "Together these used 16 vCPU-hours."]}}